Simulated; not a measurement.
{"series": "Ordered monolayers: R–SH → RS* + H*; bare monoclinic ZrO₂(001); 3.73 molecules per nm²", "what_changes": "the tail", "about": "These values are gathered from the members' own records, and the series may have further members that aren't given here. A pair of members is compared in the methods that have both. The methods disagree on it if two put it in opposite orders, each by more than any stated margin, and it's otherwise too close to tell if one is within that margin. Signs are counted likewise. A percentage is null where the mean size is within the margin. Agreement between methods doesn't show that they're right.", "quantities": [{"quantity": "the energy of the equation, per molecule, in eV", "methods_and_checks": ["Plane-wave PAW DFT in VASP 6.6.1, at 0 K with no vibrations. rev-vdW-DF2 relaxed the structures, and r²SCAN+rVV10, optB88-vdW and BEEF-vdW are single points on those. These calculations missed our marks against measured monolayers, as their changes of work function are off by 69 to 87%, mostly too negative, and their energies are unchecked. A second, harder search of 55 random layers found a packing over 0.1 eV lower for 3 of them, by up to 0.3 eV (16%). It moved their changes of work function, which depend strongly on the packing, by about 0.14 eV (12%) on average, and by up to 1.6 eV."], "members": [{"member": "R = butyl", "rev-vdW-DF2": -1.62, "r²SCAN+rVV10": -1.82, "optB88-vdW": -1.78, "BEEF-vdW": -0.98}, {"member": "R = phenyl", "rev-vdW-DF2": -1.54, "r²SCAN+rVV10": -1.76, "optB88-vdW": -1.73, "BEEF-vdW": -0.96}, {"member": "R = octyl", "rev-vdW-DF2": -1.99, "r²SCAN+rVV10": -2.21, "optB88-vdW": -2.31, "BEEF-vdW": -1.34}, {"member": "R = 1H,1H,2H,2H-perfluorodecyl", "rev-vdW-DF2": -2.04, "r²SCAN+rVV10": -2.41, "optB88-vdW": -2.6, "BEEF-vdW": -1.75}, {"member": "R = octadecyl", "rev-vdW-DF2": -2.88, "r²SCAN+rVV10": -3.11, "optB88-vdW": -3.56, "BEEF-vdW": -2.03}], "agreement": {"margin": 0.1, "all methods": {"on_each_member's_sign": {"agree": 5, "disagree": 0}, "on_each_pair's_order": {"agree": 8, "disagree": 0, "too_close_to_tell": 2}}, "r²SCAN+rVV10 against rev-vdW-DF2": {"on_each_member's_sign": {"agree": 5, "disagree": 0}, "on_each_pair's_order": {"agree": 8, "disagree": 0, "too_close_to_tell": 2}, "mean_difference": -0.248, "mean_absolute_difference_as_percent_of_the_mean_size": 12.3, "mean_absolute_difference_in_changes_between_members_as_percent_of_their_mean_size": 11.3}, "optB88-vdW against rev-vdW-DF2": {"on_each_member's_sign": {"agree": 5, "disagree": 0}, "on_each_pair's_order": {"agree": 8, "disagree": 0, "too_close_to_tell": 2}, "mean_difference": -0.382, "mean_absolute_difference_as_percent_of_the_mean_size": 19.0, "mean_absolute_difference_in_changes_between_members_as_percent_of_their_mean_size": 45.5}, "BEEF-vdW against rev-vdW-DF2": {"on_each_member's_sign": {"agree": 5, "disagree": 0}, "on_each_pair's_order": {"agree": 8, "disagree": 0, "too_close_to_tell": 2}, "mean_difference": 0.602, "mean_absolute_difference_as_percent_of_the_mean_size": 29.9, "mean_absolute_difference_in_changes_between_members_as_percent_of_their_mean_size": 38.4}}}, {"quantity": "the change of work function, in eV", "methods_and_checks": ["Plane-wave PAW DFT in VASP 6.6.1, at 0 K with no vibrations. rev-vdW-DF2 relaxed the structures, and r²SCAN+rVV10, optB88-vdW and BEEF-vdW are single points on those. These calculations missed our marks against measured monolayers, as their changes of work function are off by 69 to 87%, mostly too negative, and their energies are unchecked. A second, harder search of 55 random layers found a packing over 0.1 eV lower for 3 of them, by up to 0.3 eV (16%). It moved their changes of work function, which depend strongly on the packing, by about 0.14 eV (12%) on average, and by up to 1.6 eV."], "members": [{"member": "R = butyl", "rev-vdW-DF2": -0.79, "r²SCAN+rVV10": -0.75, "optB88-vdW": -0.78, "BEEF-vdW": -0.73}, {"member": "R = phenyl", "rev-vdW-DF2": -1.41, "r²SCAN+rVV10": -1.4, "optB88-vdW": -1.4, "BEEF-vdW": -1.32}, {"member": "R = octyl", "rev-vdW-DF2": -1.41, "r²SCAN+rVV10": -1.39, "optB88-vdW": -1.41, "BEEF-vdW": -1.34}, {"member": "R = 1H,1H,2H,2H-perfluorodecyl", "rev-vdW-DF2": 0.11, "r²SCAN+rVV10": 0.15, "optB88-vdW": 0.13, "BEEF-vdW": 0.2}, {"member": "R = octadecyl", "rev-vdW-DF2": -1.42, "r²SCAN+rVV10": -1.4, "optB88-vdW": -1.42, "BEEF-vdW": -1.35}], "agreement": {"margin": 0.3, "all methods": {"on_each_member's_sign": {"agree": 4, "disagree": 0, "too_close_to_tell": 1}, "on_each_pair's_order": {"agree": 7, "disagree": 0, "too_close_to_tell": 3}}, "r²SCAN+rVV10 against rev-vdW-DF2": {"on_each_member's_sign": {"agree": 4, "disagree": 0, "too_close_to_tell": 1}, "on_each_pair's_order": {"agree": 7, "disagree": 0, "too_close_to_tell": 3}, "mean_difference": 0.026, "mean_absolute_difference_as_percent_of_the_mean_size": 2.5, "mean_absolute_difference_in_changes_between_members_as_percent_of_their_mean_size": 2.2}, "optB88-vdW against rev-vdW-DF2": {"on_each_member's_sign": {"agree": 4, "disagree": 0, "too_close_to_tell": 1}, "on_each_pair's_order": {"agree": 7, "disagree": 0, "too_close_to_tell": 3}, "mean_difference": 0.008, "mean_absolute_difference_as_percent_of_the_mean_size": 0.8, "mean_absolute_difference_in_changes_between_members_as_percent_of_their_mean_size": 1.4}, "BEEF-vdW against rev-vdW-DF2": {"on_each_member's_sign": {"agree": 4, "disagree": 0, "too_close_to_tell": 1}, "on_each_pair's_order": {"agree": 7, "disagree": 0, "too_close_to_tell": 3}, "mean_difference": 0.076, "mean_absolute_difference_as_percent_of_the_mean_size": 7.4, "mean_absolute_difference_in_changes_between_members_as_percent_of_their_mean_size": 2.2}}}]}